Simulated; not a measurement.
{"series": "Clusters of 5 atoms on monolayer MoSe₂", "what_changes": "the metal", "about": "These values are gathered from the members' own records, and the series may have further members that aren't given here. A pair of members is compared in the methods that have both. The methods disagree on it if two put it in opposite orders, each by more than any stated margin, and it's otherwise too close to tell if one is within that margin. Signs are counted likewise. A percentage is null where the mean size is within the margin. Agreement between methods doesn't show that they're right.", "quantities": [{"quantity": "heaped less flat, for the whole cluster (positive if flat is lower), in eV", "methods_and_checks": ["Slab DFT in our DFT code, on the lowest flat and heaped clusters that a search with learned potentials and DFT found. Each semilocal method relaxed those, and any hybrid's or VASP's values are single points. A positive binding is a gain. One that breaks or much stretches a bond of the slab counts as reacted, and is used only where no other was found, or where most clusters react. A cluster is heaped if an atom sits on top of others, or stands over 1.2 Å above one and clearly further from the slab, so an upright one counts. Any other is called flat, and can be tilted, puckered or even three-dimensional. Either may be a saddle. This method missed our own marks against measurements. In r²SCAN+rVV10, dimers' binding on metals had a median error of 47% (0.09 eV; always guessing the measured median gives 34%), too strong in 6 of 14, with the right sign in 10 of 11 changes over 0.1 eV. Lone atoms' binding, nearly all on metals, had a median error of 26% (0.53 eV; always guessing the measured median gives 15%), too strong in 21 of 26, with the right sign in 48 of 62 changes over 0.1 eV. Whether the flat cluster of six is the lower gave the observed wetting in 50 of 59 pairs, and wrongly said 'wets' in 9 and 'does not wet' in 0, while guessing that metals alone are wetted gets 50. No nitride, silica or passivated face was among these. The search can miss a form's lowest cluster, and the slab, its mesh or a sheet's cell can be too small. A search of twice the effort from another seed, on 25 random pairs whose surface mostly stays intact, ended over 0.1 eV lower for 8 of 129 structures and as much higher for 1 (by at most 1.2 eV, or 11% of that one's binding against free atoms). It found 6 forms that the first hadn't, and missed 3. With a denser mesh (and a metal one layer thicker) or a wider sheet, the binding per atom of 12 clusters of four against free atoms moved by at most 0.09 eV (2%). Heaped less flat moved by at most 0.11 eV (10% of its mean size), but for one case whose new search missed the lowest heap, by 2.0 eV."], "members": [{"member": "Ag", "note": "Its flat form's atoms differ in height by 1.1 Å, so that form isn't a level layer. Its own record lists doubts.", "r²SCAN+rVV10": -0.02, "PBEsol": -0.03, "rev-vdW-DF2": -0.03}, {"member": "Al", "r²SCAN+rVV10": -0.03, "PBEsol": -0.29, "rev-vdW-DF2": -0.09}, {"member": "Au", "note": "Its flat form's atoms differ in height by 1.0 Å, so that form isn't a level layer. Its own record lists doubts.", "r²SCAN+rVV10": -0.08, "PBEsol": -0.12, "rev-vdW-DF2": -0.09}, {"member": "Co", "note": "Its flat form's atoms differ in height by 1.1 Å, so that form isn't a level layer. A reacted structure lies 1.9 eV lower in r²SCAN+rVV10. Its own record lists doubts.", "r²SCAN+rVV10": -0.51, "PBEsol": -1.26, "rev-vdW-DF2": -1.06}, {"member": "Cu", "r²SCAN+rVV10": 0.01, "PBEsol": 0.06, "rev-vdW-DF2": 0.06}, {"member": "Fe", "note": "Its flat form's atoms differ in height by 1.5 Å, so that form isn't a level layer. Its own record lists doubts.", "r²SCAN+rVV10": -0.28, "PBEsol": 0.04}, {"member": "In", "note": "Its own record lists doubts.", "r²SCAN+rVV10": 0.12, "PBEsol": -0.01, "rev-vdW-DF2": 0.12}, {"member": "Ir", "note": "Its own record lists doubts.", "r²SCAN+rVV10": -1.58, "PBEsol": -1.62, "rev-vdW-DF2": -1.56}, {"member": "Mg", "note": "Its own record lists doubts.", "r²SCAN+rVV10": 0.4, "PBEsol": 0.5, "rev-vdW-DF2": 0.46}, {"member": "Mn", "note": "A reacted structure lies 2.1 eV lower in r²SCAN+rVV10. Its own record lists doubts.", "r²SCAN+rVV10": -0.4, "PBEsol": -1.07, "rev-vdW-DF2": -0.96}, {"member": "Mo", "note": "Its flat form's atoms differ in height by 1.4 Å, so that form isn't a level layer. In PBEsol and rev-vdW-DF2 its lone adatom is another, from a wider search. Its own record lists doubts.", "r²SCAN+rVV10": -1.65, "PBEsol": -1.64, "rev-vdW-DF2": -1.53}, {"member": "Nb", "note": "Its flat form's atoms differ in height by 0.9 Å, so that form isn't a level layer. Its own record lists doubts.", "r²SCAN+rVV10": -1.67, "PBEsol": -1.64, "rev-vdW-DF2": -1.64}, {"member": "Ni", "note": "A reacted structure lies 2.5 eV lower in r²SCAN+rVV10. Its own record lists doubts.", "r²SCAN+rVV10": -0.27, "PBEsol": 0.07, "rev-vdW-DF2": -0.27}, {"member": "Pd", "note": "Its own record lists doubts.", "r²SCAN+rVV10": -0.26, "PBEsol": -0.26, "rev-vdW-DF2": -0.25}, {"member": "Pt", "note": "Its own record lists doubts.", "r²SCAN+rVV10": -1.28, "PBEsol": -1.19, "rev-vdW-DF2": -1.18}, {"member": "Re", "note": "Its own record lists doubts.", "r²SCAN+rVV10": -1.91, "PBEsol": -2.29, "rev-vdW-DF2": -1.81}, {"member": "Rh", "note": "Its flat form's atoms differ in height by 1.0 Å, so that form isn't a level layer. Its own record lists doubts.", "r²SCAN+rVV10": -0.64, "PBEsol": -0.73, "rev-vdW-DF2": -0.76}, {"member": "Ru", "note": "Its flat form's atoms differ in height by 1.1 Å, so that form isn't a level layer. Its own record lists doubts.", "r²SCAN+rVV10": -1.73, "PBEsol": -1.3, "rev-vdW-DF2": -1.32}, {"member": "Sb", "note": "In PBEsol its lone adatom is another, from a wider search. Its own record lists doubts.", "r²SCAN+rVV10": -0.93, "PBEsol": -1.03, "rev-vdW-DF2": -0.82}, {"member": "Sn", "note": "Its own record lists doubts.", "r²SCAN+rVV10": -0.79, "PBEsol": -0.83, "rev-vdW-DF2": -0.71}, {"member": "Ta", "note": "Its flat form's atoms differ in height by 0.8 Å, so that form isn't a level layer. A reacted structure lies 2.5 eV lower in r²SCAN+rVV10. Its own record lists doubts.", "r²SCAN+rVV10": -1.84, "PBEsol": -1.93, "rev-vdW-DF2": -1.93}, {"member": "Ti", "note": "A reacted structure lies 3.9 eV lower in r²SCAN+rVV10. Its own record lists doubts.", "r²SCAN+rVV10": -0.41, "PBEsol": 0.0, "rev-vdW-DF2": -0.24}, {"member": "W", "note": "Its own record lists doubts.", "PBEsol": -2.57, "rev-vdW-DF2": -2.36}, {"member": "Zn", "note": "Its own record lists doubts.", "r²SCAN+rVV10": 0.09, "PBEsol": 0.09, "rev-vdW-DF2": 0.07}]}, {"quantity": "binding per atom, against lone adatoms, in eV", "methods_and_checks": ["Slab DFT in our DFT code, on the lowest flat and heaped clusters that a search with learned potentials and DFT found. Each semilocal method relaxed those, and any hybrid's or VASP's values are single points. A positive binding is a gain. One that breaks or much stretches a bond of the slab counts as reacted, and is used only where no other was found, or where most clusters react. A cluster is heaped if an atom sits on top of others, or stands over 1.2 Å above one and clearly further from the slab, so an upright one counts. Any other is called flat, and can be tilted, puckered or even three-dimensional. Either may be a saddle. This method missed our own marks against measurements. In r²SCAN+rVV10, dimers' binding on metals had a median error of 47% (0.09 eV; always guessing the measured median gives 34%), too strong in 6 of 14, with the right sign in 10 of 11 changes over 0.1 eV. Lone atoms' binding, nearly all on metals, had a median error of 26% (0.53 eV; always guessing the measured median gives 15%), too strong in 21 of 26, with the right sign in 48 of 62 changes over 0.1 eV. Whether the flat cluster of six is the lower gave the observed wetting in 50 of 59 pairs, and wrongly said 'wets' in 9 and 'does not wet' in 0, while guessing that metals alone are wetted gets 50. No nitride, silica or passivated face was among these. The search can miss a form's lowest cluster, and the slab, its mesh or a sheet's cell can be too small. A search of twice the effort from another seed, on 25 random pairs whose surface mostly stays intact, ended over 0.1 eV lower for 8 of 129 structures and as much higher for 1 (by at most 1.2 eV, or 11% of that one's binding against free atoms). It found 6 forms that the first hadn't, and missed 3. With a denser mesh (and a metal one layer thicker) or a wider sheet, the binding per atom of 12 clusters of four against free atoms moved by at most 0.09 eV (2%). Heaped less flat moved by at most 0.11 eV (10% of its mean size), but for one case whose new search missed the lowest heap, by 2.0 eV."], "members": [{"member": "Ag", "note": "Its flat form's atoms differ in height by 1.1 Å, so that form isn't a level layer. Its own record lists doubts.", "r²SCAN+rVV10": 0.96, "PBEsol": 0.95, "rev-vdW-DF2": 0.89}, {"member": "Al", "r²SCAN+rVV10": 0.79, "PBEsol": 0.78, "rev-vdW-DF2": 0.68}, {"member": "Au", "note": "Its flat form's atoms differ in height by 1.0 Å, so that form isn't a level layer. Its own record lists doubts.", "r²SCAN+rVV10": 1.29, "PBEsol": 1.24, "rev-vdW-DF2": 1.16}, {"member": "Bi", "note": "Its own record lists doubts.", "r²SCAN+rVV10": 1.7, "PBEsol": 2.02, "rev-vdW-DF2": 1.89}, {"member": "Co", "note": "Its flat form's atoms differ in height by 1.1 Å, so that form isn't a level layer. A reacted structure lies 1.9 eV lower in r²SCAN+rVV10. Its own record lists doubts.", "r²SCAN+rVV10": 0.72, "PBEsol": 0.69, "rev-vdW-DF2": 0.74}, {"member": "Cu", "r²SCAN+rVV10": 0.82, "PBEsol": 0.82, "rev-vdW-DF2": 0.88}, {"member": "Fe", "note": "Its flat form's atoms differ in height by 1.5 Å, so that form isn't a level layer. Its own record lists doubts.", "r²SCAN+rVV10": 1.01, "PBEsol": 0.95, "rev-vdW-DF2": 1.03}, {"member": "In", "note": "Its own record lists doubts.", "r²SCAN+rVV10": 0.56, "PBEsol": 0.62, "rev-vdW-DF2": 0.53}, {"member": "Ir", "note": "Its own record lists doubts.", "r²SCAN+rVV10": 1.65, "PBEsol": 1.54, "rev-vdW-DF2": 1.63}, {"member": "Mg", "note": "Its own record lists doubts.", "r²SCAN+rVV10": 0.46, "PBEsol": 0.45, "rev-vdW-DF2": 0.31}, {"member": "Mn", "note": "A reacted structure lies 2.1 eV lower in r²SCAN+rVV10. Its own record lists doubts.", "r²SCAN+rVV10": 0.8}, {"member": "Mo", "note": "Its flat form's atoms differ in height by 1.4 Å, so that form isn't a level layer. In PBEsol and rev-vdW-DF2 its lone adatom is another, from a wider search. Its own record lists doubts.", "r²SCAN+rVV10": 2.05, "PBEsol": 2.74, "rev-vdW-DF2": 2.71}, {"member": "Nb", "note": "Its flat form's atoms differ in height by 0.9 Å, so that form isn't a level layer. Its own record lists doubts.", "r²SCAN+rVV10": 2.06}, {"member": "Ni", "note": "A reacted structure lies 2.5 eV lower in r²SCAN+rVV10. Its own record lists doubts.", "r²SCAN+rVV10": 0.11, "PBEsol": 0.06, "rev-vdW-DF2": 0.11}, {"member": "Pd", "note": "Its own record lists doubts.", "r²SCAN+rVV10": 0.32, "PBEsol": 0.29, "rev-vdW-DF2": 0.32}, {"member": "Pt", "note": "Its own record lists doubts.", "r²SCAN+rVV10": 0.96, "PBEsol": 0.82, "rev-vdW-DF2": 0.93}, {"member": "Re", "note": "Its own record lists doubts.", "r²SCAN+rVV10": 2.97, "PBEsol": 3.28, "rev-vdW-DF2": 3.22}, {"member": "Rh", "note": "Its flat form's atoms differ in height by 1.0 Å, so that form isn't a level layer. Its own record lists doubts.", "r²SCAN+rVV10": 0.82, "PBEsol": 0.85, "rev-vdW-DF2": 0.89}, {"member": "Ru", "note": "Its flat form's atoms differ in height by 1.1 Å, so that form isn't a level layer. Its own record lists doubts.", "r²SCAN+rVV10": 1.3, "PBEsol": 1.41, "rev-vdW-DF2": 1.43}, {"member": "Sb", "note": "In PBEsol its lone adatom is another, from a wider search. Its own record lists doubts.", "r²SCAN+rVV10": 2.01, "PBEsol": 2.23, "rev-vdW-DF2": 2.11}, {"member": "Sn", "note": "Its own record lists doubts.", "r²SCAN+rVV10": 1.53, "PBEsol": 1.7, "rev-vdW-DF2": 1.53}, {"member": "Ta", "note": "Its flat form's atoms differ in height by 0.8 Å, so that form isn't a level layer. A reacted structure lies 2.5 eV lower in r²SCAN+rVV10. Its own record lists doubts.", "r²SCAN+rVV10": 2.71}, {"member": "Ti", "note": "A reacted structure lies 3.9 eV lower in r²SCAN+rVV10. Its own record lists doubts.", "r²SCAN+rVV10": 1.12}, {"member": "W", "note": "Its own record lists doubts."}, {"member": "Zn", "note": "Its own record lists doubts.", "r²SCAN+rVV10": 0.35, "PBEsol": 0.36, "rev-vdW-DF2": 0.17}]}, {"quantity": "energy per atom over the bulk metal, in eV", "methods_and_checks": ["Slab DFT in our DFT code, on the lowest flat and heaped clusters that a search with learned potentials and DFT found. Each semilocal method relaxed those, and any hybrid's or VASP's values are single points. A positive binding is a gain. One that breaks or much stretches a bond of the slab counts as reacted, and is used only where no other was found, or where most clusters react. A cluster is heaped if an atom sits on top of others, or stands over 1.2 Å above one and clearly further from the slab, so an upright one counts. Any other is called flat, and can be tilted, puckered or even three-dimensional. Either may be a saddle. This method missed our own marks against measurements. In r²SCAN+rVV10, dimers' binding on metals had a median error of 47% (0.09 eV; always guessing the measured median gives 34%), too strong in 6 of 14, with the right sign in 10 of 11 changes over 0.1 eV. Lone atoms' binding, nearly all on metals, had a median error of 26% (0.53 eV; always guessing the measured median gives 15%), too strong in 21 of 26, with the right sign in 48 of 62 changes over 0.1 eV. Whether the flat cluster of six is the lower gave the observed wetting in 50 of 59 pairs, and wrongly said 'wets' in 9 and 'does not wet' in 0, while guessing that metals alone are wetted gets 50. No nitride, silica or passivated face was among these. The search can miss a form's lowest cluster, and the slab, its mesh or a sheet's cell can be too small. A search of twice the effort from another seed, on 25 random pairs whose surface mostly stays intact, ended over 0.1 eV lower for 8 of 129 structures and as much higher for 1 (by at most 1.2 eV, or 11% of that one's binding against free atoms). It found 6 forms that the first hadn't, and missed 3. With a denser mesh (and a metal one layer thicker) or a wider sheet, the binding per atom of 12 clusters of four against free atoms moved by at most 0.09 eV (2%). Heaped less flat moved by at most 0.11 eV (10% of its mean size), but for one case whose new search missed the lowest heap, by 2.0 eV."], "members": [{"member": "Ag", "note": "Its flat form's atoms differ in height by 1.1 Å, so that form isn't a level layer. Its own record lists doubts.", "r²SCAN+rVV10": 1.37, "PBEsol": 1.32, "rev-vdW-DF2": 1.18}, {"member": "Al", "r²SCAN+rVV10": 1.56, "PBEsol": 1.48, "rev-vdW-DF2": 1.3}, {"member": "Au", "note": "Its flat form's atoms differ in height by 1.0 Å, so that form isn't a level layer. Its own record lists doubts.", "r²SCAN+rVV10": 1.49, "rev-vdW-DF2": 1.27}, {"member": "Co", "note": "Its flat form's atoms differ in height by 1.1 Å, so that form isn't a level layer. A reacted structure lies 1.9 eV lower in r²SCAN+rVV10. Its own record lists doubts.", "r²SCAN+rVV10": 2.18, "PBEsol": 2.19, "rev-vdW-DF2": 2.11}, {"member": "Cu", "r²SCAN+rVV10": 1.7, "PBEsol": 1.63}, {"member": "Fe", "note": "Its flat form's atoms differ in height by 1.5 Å, so that form isn't a level layer. Its own record lists doubts.", "r²SCAN+rVV10": 2.21, "PBEsol": 2.3, "rev-vdW-DF2": 2.15}, {"member": "Ir", "note": "Its own record lists doubts.", "PBEsol": 3.08, "rev-vdW-DF2": 2.92}, {"member": "Mg", "note": "Its own record lists doubts.", "r²SCAN+rVV10": 0.93, "PBEsol": 0.84, "rev-vdW-DF2": 0.7}, {"member": "Mo", "note": "Its flat form's atoms differ in height by 1.4 Å, so that form isn't a level layer. In PBEsol and rev-vdW-DF2 its lone adatom is another, from a wider search. Its own record lists doubts.", "r²SCAN+rVV10": 2.97, "PBEsol": 2.93, "rev-vdW-DF2": 2.83}, {"member": "Nb", "note": "Its flat form's atoms differ in height by 0.9 Å, so that form isn't a level layer. Its own record lists doubts.", "r²SCAN+rVV10": 2.53, "PBEsol": 2.5, "rev-vdW-DF2": 2.44}, {"member": "Ni", "note": "A reacted structure lies 2.5 eV lower in r²SCAN+rVV10. Its own record lists doubts.", "r²SCAN+rVV10": 1.9, "PBEsol": 1.8, "rev-vdW-DF2": 1.76}, {"member": "Pd", "note": "Its own record lists doubts.", "r²SCAN+rVV10": 1.64, "PBEsol": 1.56, "rev-vdW-DF2": 1.54}, {"member": "Pt", "note": "Its own record lists doubts.", "r²SCAN+rVV10": 2.18, "PBEsol": 2.17, "rev-vdW-DF2": 2.04}, {"member": "Re", "note": "Its own record lists doubts.", "r²SCAN+rVV10": 3.7, "PBEsol": 3.57, "rev-vdW-DF2": 3.48}, {"member": "Rh", "note": "Its flat form's atoms differ in height by 1.0 Å, so that form isn't a level layer. Its own record lists doubts.", "r²SCAN+rVV10": 2.28, "PBEsol": 2.29, "rev-vdW-DF2": 2.22}, {"member": "Ru", "note": "Its flat form's atoms differ in height by 1.1 Å, so that form isn't a level layer. Its own record lists doubts.", "r²SCAN+rVV10": 2.92, "PBEsol": 3.02, "rev-vdW-DF2": 2.93}, {"member": "Ta", "note": "Its flat form's atoms differ in height by 0.8 Å, so that form isn't a level layer. A reacted structure lies 2.5 eV lower in r²SCAN+rVV10. Its own record lists doubts.", "r²SCAN+rVV10": 3.09, "PBEsol": 2.96, "rev-vdW-DF2": 2.88}, {"member": "Ti", "note": "A reacted structure lies 3.9 eV lower in r²SCAN+rVV10. Its own record lists doubts.", "r²SCAN+rVV10": 1.79, "PBEsol": 1.85, "rev-vdW-DF2": 1.81}, {"member": "W", "note": "Its own record lists doubts.", "r²SCAN+rVV10": 3.73, "rev-vdW-DF2": 3.45}, {"member": "Zn", "note": "Its own record lists doubts.", "r²SCAN+rVV10": 1.14, "PBEsol": 1.05, "rev-vdW-DF2": 0.78}]}]}